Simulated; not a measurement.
{"material": "P6/mmm YSi₂(11-20) on Ibam Ba₂ZnAs₂(010)", "family": "metals on semiconductors and insulators", "design": {"substrate": "Ba2ZnAs2", "film": "YSi2 P6/mmm", "fit": 1}, "method": "One abrupt interface between two stoichiometric slabs in vacuum, at 0 K, with the film strained to the substrate. Indices are on the axes of each space group's standard setting. Each crystal was relaxed beforehand in r²SCAN+rVV10 in VASP. The learned potential PET-MAD ranked its faces and endings, and with D3 chose the arrangement, and but for magnetic metals and some other magnets set the film's thinning and inner displacements and each slab's far face, which DFT holds as they are. r²SCAN+rVV10 in our DFT code (PAW, 480 eV, dipole correction) relaxed up to 6 Å on each side of the interface, and the same atoms of each slab alone, for up to three pairs of endings. The values are those of the pair with the highest work of separation less the cost of its two cuts, which is the potential's less what the bare slabs gain in DFT. Band edges are those of the unstrained bulk crystals in HSE06, plus any spin–orbit shift from r²SCAN in VASP, lined up by the atoms' potentials in each slab's middle, and followed to the interface along any field there.", "check_against_measurements": {"summary": "The barriers were compared with published measurements on 249 pairs, whatever face was measured and with a pair's two barriers related by its measured gap, and were 0.45 eV off for electrons and 0.53 for holes (root mean square), with the largest misses on wide gaps. Their differences between two substrates under one metal beat predicting none, though for electrons only narrowly without the gaps of over 5 eV, but those between two metals on one substrate didn't: they were 0.44 eV off against 0.38, though 70% of those measured at 0.2 eV or more had the right sign. The works were compared with those of 62 pairs, mostly from liquid drops on ceramics or glass and then raised by 28% (the median by which the solid metals' calculated surface energies exceed their liquids' measured surface tensions), and were 0.76 J/m² too high on average, most of all on nitrides, SiC and diamond, and their differences were worse than predicting none (1.04 against 0.54 J/m²). The dipole is unchecked. Where two metals' barriers were calculated to differ by 0.65 eV or more, the measured difference was typically a third of that, so a ranking of metals is the calculation's, and may not hold in real contacts. The 25 electron barriers that were calculated at 0.6 eV or less, with 1.5 eV or more for holes, were 0.5 eV too low on average. About a fifth of the library was added after this comparison: most of its magnets, ordered alloys and semimetals, every crystal of over 24 atoms, and those with Pr, Nd or a noble gas. Eleven electron barriers with those metals, seven of them Cr's, were then 0.77 eV off, or 0.43 without Cr on BN, which was 2.2 eV too low. Three more were stopped unfinished.", "properties": {"electron barrier": {"bar": "missed, with an error in a change of substrate of 0.63 eV, against a bar of 0.40 and 1.31 for predicting no change", "least_change_taken_as_resolved": "0.65 eV"}, "hole barrier": {"bar": "missed, with an error in a change of substrate of 0.80 eV, against a bar of 0.40 and 1.71 for predicting no change", "least_change_taken_as_resolved": "0.8 eV"}}, "failed": {"a barrier's change between two metals on one substrate": "an error of 0.44 eV, against a bar of 0.40 and 0.38 for predicting no change", "work of separation": "an error in a change of 1.04 J/m², against a bar of 0.45 and 0.54 for predicting no change"}}, "known_limit": "Against measurements of liquid metals on crystals with a gap, this method's works of separation did worse than predicting no change. They are those of ideal, clean faces, and can be many times the measured ones, above all on diamond, SiC and nitrides. Our DFT code often warns that a k-mesh, which is shifted off Γ, lacks the crystal's symmetry. For 107 bulk crystals with that warning, the HSE06 gaps were within 0.1 eV of VASP's. Its effect on the slabs is untested.", "warnings": ["Nothing tests how far the two crystals would react in time, or whether this interface could be grown. Other faces, endings or oxygen contents can give very different values."], "substrate": {"formula": "Ba2ZnAs2", "space_group": "Ibam", "lattice_lengths_A": [6.881, 13.437, 6.543], "face": "(010)", "cells_in_the_ending": 1, "outer_planes_before_relaxing": "Ba₂, As₂ at 0.4 Å, Zn₂ at 1.9 Å", "on_the_relaxed_bare_face": "each element's outermost atom lies at a depth of 0.0 Å for Ba, 0.4 Å for As and 1.9 Å for Zn", "hse06_gap_eV": 1.12, "r2scan_rvv10_gap_without_spin_orbit_coupling_eV": 0.87, "spin_orbit_coupling_included": true, "bare_ionisation_energy_eV": 2.95, "bare_electron_affinity_eV": 1.84}, "film": {"formula": "YSi2", "space_group": "P6/mmm", "lattice_lengths_A": [4.067, 4.067, 3.975], "face": "(11-20)", "cells_in_the_ending": 1, "outer_planes_before_relaxing": "YSi₂, YSi₂ at 2.0 Å", "on_the_relaxed_bare_face": "each element's outermost atom lies at a depth of 0.0 Å for Si and 0.3 Å for Y", "note": "The lattice lengths are the unstrained crystal's, and the bare levels the strained film's.", "bare_work_function_eV": 3.76}, "fit": "5 cells of YSi₂(11-20) on 3 of Ba₂ZnAs₂(010), with [1-100] along [100], in 135.1 Å² and 210 atoms; the film is strained by −1.2% and −2.3% in the plane and +2.3% along its normal", "values": {"electron_barrier_eV": 0.47, "hole_barrier_eV": 0.65, "work_of_separation_J_per_m2": 0.74, "shortest_distance_across_A": 2.51, "interface_dipole_eV": 1.45}, "standard_errors": {}, "definitions": {"electron_barrier_eV": "The substrate's conduction edge less the Fermi level.", "hole_barrier_eV": "The Fermi level less the substrate's valence edge.", "work_of_separation_J_per_m2": "The energy to part the interface into two relaxed slabs, with the film still strained.", "shortest_distance_across_A": "The shortest distance between an atom of the substrate and one of the film.", "interface_dipole_eV": "How far joining raises the film's levels against the substrate's, from where a common vacuum level puts them."}, "search": ["the learned potential PET-MAD, with D3's dispersion, relaxed 32 placings, and has a work of separation of 0.79 J/m² for this one", "Ba₂ZnAs₂ ends, before relaxing and in one cell of its face, in Ba₂, As₂ at 0.4 Å, Zn₂ at 1.9 Å", "YSi₂ ends, before relaxing and in one cell of its face, in YSi₂, YSi₂ at 2.0 Å"], "other_endings": [], "bonding": "shortest distance across 2.51 Å (Si–As, the film's atom first); contacts within 1.17 times their covalent radii and 0.7 Å of both atoms' shortest: Si–As 0.7 per nm² at 2.51 Å, Y–As 2.2 per nm² at 3.06–3.43 Å, Si–Ba 8.1 per nm² at 3.14–3.59 Å, Y–Ba 3.0 per nm² at 3.61–3.91 Å", "structure": {"cell_A": [[0.0, 6.881, 0.0], [-19.629, 0.0, 0.0], [0.0, 0.0, 50.4]], "symbols": "Ba Ba As As Zn Zn As As Ba Ba Ba Ba As As Zn Zn As As Ba Ba Ba Ba As As Zn Zn As As Ba Ba Ba Ba As As Zn Zn As As Ba Ba Ba Ba As As Zn Zn As As Ba Ba Ba Ba As As Zn Zn As As Ba Ba Ba Ba As As Zn Zn As As Ba Ba Ba Ba As As Zn Zn As As Ba Ba Ba Ba As As Zn Zn As As Ba Ba Ba Ba As As Zn Zn As As Ba Ba Ba Ba As As Zn Zn As As Ba Ba Ba Ba As As Zn Zn As As Ba Ba Y Si Si Y Si Si Y Si Si Y Si Si Y Si Si Y Si Si Y Si Si Y Si Si Y Si Si Y Si Si Y Si Si Y Si Si Y Si Si Y Si Si Y Si Si Y Si Si Y Si Si Y Si Si Y Si Si Y Si Si Y Si Si Y Si Si Y Si Si Y Si Si Y Si Si Y Si Si Y Si Si Y Si Si Y Si Si Y Si Si", "substrate_atoms": 120, "positions_from_the_learned_potential_A": [[-13.09, 5.43, 6.75], [-9.81, 1.46, 6.75], [-9.82, 4.83, 7.2], [-6.54, 2.06, 7.2], [-11.45, 3.45, 8.64], [-8.18, 3.45, 8.64], [-9.81, 2.05, 10.03], [-13.09, 4.84, 10.03], [-6.54, 1.34, 10.49], [-9.82, 5.55, 10.49], [-9.81, 2.1, 13.43], [-13.09, 4.78, 13.43], [-6.54, 1.39, 13.85], [-9.81, 5.5, 13.85], [-8.18, 6.88, 15.3], [-11.45, 6.88, 15.3], [-13.09, 5.5, 16.75], [-9.81, 1.39, 16.75], [-9.81, 4.78, 17.17], [-6.54, 2.1, 17.17], [-13.09, 5.54, 20.15], [-9.81, 1.34, 20.15], [-9.81, 4.83, 20.57], [-6.54, 2.06, 20.57], [-11.45, 3.44, 22.02], [-8.18, 3.44, 22.02], [-9.81, 2.06, 23.46], [-13.09, 4.83, 23.46], [-6.54, 1.34, 23.89], [-9.81, 5.54, 23.89], [-9.85, 2.05, 26.83], [-13.09, 4.85, 26.92], [-6.58, 1.48, 27.26], [-9.8, 5.52, 27.3], [-8.13, 0.06, 28.79], [-11.43, 0.06, 28.86], [-13.05, 5.55, 30.28], [-9.75, 1.28, 30.27], [-9.72, 4.58, 30.39], [-6.37, 2.16, 30.59], [-6.54, 5.43, 6.75], [-3.27, 1.46, 6.75], [-3.28, 4.83, 7.2], [-0.0, 2.06, 7.2], [-4.9, 3.45, 8.64], [-1.64, 3.45, 8.64], [-3.27, 2.05, 10.03], [-6.54, 4.84, 10.03], [-0.0, 1.34, 10.49], [-3.27, 5.55, 10.49], [-3.27, 2.1, 13.43], [-6.54, 4.78, 13.43], [-0.0, 1.39, 13.85], [-3.27, 5.5, 13.85], [-1.64, 6.88, 15.3], [-4.91, 6.88, 15.3], [-6.54, 5.5, 16.75], [-3.27, 1.39, 16.75], [-3.27, 4.78, 17.17], [-0.0, 2.1, 17.17], [-6.54, 5.54, 20.15], [-3.27, 1.34, 20.15], [-3.27, 4.83, 20.57], [-0.0, 2.06, 20.57], [-4.91, 3.44, 22.02], [-1.64, 3.44, 22.02], [-3.27, 2.06, 23.46], [-6.54, 4.83, 23.46], [-0.0, 1.34, 23.89], [-3.27, 5.54, 23.89], [-3.26, 2.2, 26.73], [-6.58, 4.82, 26.81], [-19.58, 1.48, 27.31], [-3.26, 5.67, 27.12], [-1.59, 0.1, 28.61], [-4.96, 0.08, 28.58], [-6.39, 5.59, 30.17], [-3.29, 1.5, 29.98], [-3.28, 4.82, 30.21], [-0.22, 2.2, 30.65], [-0.0, 5.43, 6.75], [-16.36, 1.46, 6.75], [-16.36, 4.83, 7.2], [-13.09, 2.06, 7.2], [-17.99, 3.45, 8.64], [-14.72, 3.45, 8.64], [-16.36, 2.05, 10.03], [-0.0, 4.84, 10.03], [-13.09, 1.34, 10.49], [-16.36, 5.55, 10.49], [-16.36, 2.1, 13.43], [-19.63, 4.78, 13.43], [-13.09, 1.39, 13.85], [-16.36, 5.5, 13.85], [-14.72, 6.88, 15.3], [-17.99, 6.88, 15.3], [-19.63, 5.5, 16.75], [-16.36, 1.39, 16.75], [-16.36, 4.78, 17.17], [-13.09, 2.1, 17.17], [-19.63, 5.54, 20.15], [-16.36, 1.34, 20.15], [-16.36, 4.83, 20.57], [-13.09, 2.06, 20.57], [-17.99, 3.44, 22.02], [-14.72, 3.44, 22.02], [-16.36, 2.06, 23.46], [-19.63, 4.83, 23.46], [-13.09, 1.34, 23.89], [-16.36, 5.54, 23.89], [-16.33, 2.02, 26.85], [-19.58, 4.84, 26.83], [-13.09, 1.41, 27.41], [-16.37, 5.51, 27.33], [-14.72, 0.04, 28.91], [-18.04, 0.07, 28.86], [-0.16, 5.6, 30.21], [-16.4, 1.19, 30.39], [-16.45, 4.52, 30.41], [-13.04, 2.21, 30.8], [-1.22, 2.43, 43.39], [-3.18, 0.18, 43.65], [-3.18, 4.67, 43.65], [-1.22, 5.86, 41.55], [-3.18, 3.61, 41.54], [-3.18, 1.24, 41.55], [-1.22, 2.42, 39.47], [-3.18, 0.13, 39.49], [-3.18, 4.71, 39.49], [-1.24, 5.86, 37.43], [-3.18, 3.57, 37.39], [-3.18, 1.22, 37.36], [-1.22, 2.43, 35.32], [-3.17, 0.21, 35.14], [-3.18, 4.72, 35.28], [-1.09, 5.9, 33.28], [-3.17, 3.59, 33.21], [-3.22, 1.18, 32.55], [-5.15, 2.43, 43.39], [-7.11, 0.18, 43.65], [-7.11, 4.67, 43.65], [-5.15, 5.86, 41.55], [-7.11, 3.61, 41.54], [-7.11, 1.24, 41.55], [-5.14, 2.42, 39.47], [-7.11, 0.13, 39.49], [-7.1, 4.71, 39.49], [-5.12, 5.85, 37.44], [-7.09, 3.58, 37.46], [-7.08, 1.28, 37.48], [-5.13, 2.42, 35.31], [-7.09, 0.15, 35.47], [-7.09, 4.7, 35.42], [-5.28, 5.9, 33.33], [-7.3, 3.63, 33.38], [-7.24, 1.27, 33.48], [-9.07, 2.43, 43.39], [-11.03, 0.18, 43.65], [-11.04, 4.67, 43.65], [-9.07, 5.86, 41.55], [-11.04, 3.61, 41.54], [-11.04, 1.24, 41.55], [-9.07, 2.42, 39.47], [-11.03, 0.13, 39.49], [-11.03, 4.71, 39.49], [-9.08, 5.87, 37.46], [-11.05, 3.59, 37.45], [-11.06, 1.27, 37.46], [-9.12, 2.43, 35.5], [-11.12, 0.21, 35.38], [-11.08, 4.74, 35.42], [-9.09, 5.95, 33.67], [-11.0, 3.63, 33.36], [-10.92, 1.26, 33.23], [-13.0, 2.43, 43.39], [-14.96, 0.18, 43.65], [-14.96, 4.67, 43.65], [-13.0, 5.86, 41.55], [-14.96, 3.61, 41.54], [-14.96, 1.24, 41.55], [-13.0, 2.42, 39.47], [-14.96, 0.13, 39.49], [-14.96, 4.71, 39.49], [-13.0, 5.87, 37.49], [-14.94, 3.59, 37.45], [-14.93, 1.27, 37.47], [-13.0, 2.47, 35.41], [-14.88, 0.21, 35.39], [-14.91, 4.75, 35.42], [-13.0, 5.88, 33.24], [-15.01, 3.64, 33.36], [-15.08, 1.27, 33.26], [-16.92, 2.43, 43.39], [-18.89, 0.18, 43.65], [-18.89, 4.67, 43.65], [-16.92, 5.86, 41.55], [-18.89, 3.61, 41.54], [-18.89, 1.24, 41.55], [-16.92, 2.42, 39.47], [-18.89, 0.13, 39.49], [-18.88, 4.71, 39.49], [-16.91, 5.87, 37.45], [-18.9, 3.58, 37.45], [-18.9, 1.28, 37.48], [-16.88, 2.43, 35.5], [-18.9, 0.16, 35.46], [-18.91, 4.71, 35.41], [-16.89, 5.96, 33.67], [-18.68, 3.64, 33.37], [-18.75, 1.28, 33.46]], "relaxed_positions_A": [[-13.09, 5.43, 6.75], [-9.81, 1.46, 6.75], [-9.82, 4.83, 7.2], [-6.54, 2.06, 7.2], [-11.45, 3.45, 8.64], [-8.18, 3.45, 8.64], [-9.81, 2.05, 10.03], [-13.09, 4.84, 10.03], [-6.54, 1.34, 10.49], [-9.82, 5.55, 10.49], [-9.81, 2.1, 13.43], [-13.09, 4.78, 13.43], [-6.54, 1.39, 13.85], [-9.81, 5.5, 13.85], [-8.18, 6.88, 15.3], [-11.45, 6.88, 15.3], [-13.09, 5.5, 16.75], [-9.81, 1.39, 16.75], [-9.81, 4.78, 17.17], [-6.54, 2.1, 17.17], [-13.09, 5.54, 20.15], [-9.81, 1.34, 20.15], [-9.81, 4.83, 20.57], [-6.54, 2.06, 20.57], [-11.45, 3.44, 22.02], [-8.18, 3.44, 22.02], [-9.81, 2.06, 23.46], [-13.09, 4.83, 23.46], [-6.54, 1.34, 23.89], [-9.81, 5.54, 23.89], [-9.84, 2.06, 26.86], [-13.08, 4.85, 26.96], [-6.56, 1.46, 27.24], [-9.79, 5.52, 27.29], [-8.12, 0.07, 28.77], [-11.45, 0.07, 28.86], [-13.06, 5.57, 30.3], [-9.74, 1.31, 30.24], [-9.72, 4.66, 30.4], [-6.39, 2.14, 30.6], [-6.54, 5.43, 6.75], [-3.27, 1.46, 6.75], [-3.28, 4.83, 7.2], [-0.0, 2.06, 7.2], [-4.9, 3.45, 8.64], [-1.64, 3.45, 8.64], [-3.27, 2.05, 10.03], [-6.54, 4.84, 10.03], [-0.0, 1.34, 10.49], [-3.27, 5.55, 10.49], [-3.27, 2.1, 13.43], [-6.54, 4.78, 13.43], [0.0, 1.39, 13.85], [-3.27, 5.5, 13.85], [-1.64, 6.88, 15.3], [-4.91, 6.88, 15.3], [-6.54, 5.5, 16.75], [-3.27, 1.39, 16.75], [-3.27, 4.78, 17.17], [0.0, 2.1, 17.17], [-6.54, 5.54, 20.15], [-3.27, 1.34, 20.15], [-3.27, 4.83, 20.57], [0.0, 2.06, 20.57], [-4.91, 3.44, 22.02], [-1.64, 3.44, 22.02], [-3.27, 2.06, 23.46], [-6.54, 4.83, 23.46], [0.0, 1.34, 23.89], [-3.27, 5.54, 23.89], [-3.26, 2.15, 26.76], [-6.57, 4.8, 26.85], [-19.59, 1.45, 27.27], [-3.26, 5.62, 27.14], [-1.57, 0.06, 28.61], [-4.95, 0.06, 28.59], [-6.41, 5.6, 30.19], [-3.27, 1.49, 29.99], [-3.27, 4.86, 30.29], [-0.16, 2.16, 30.64], [-0.0, 5.43, 6.75], [-16.36, 1.46, 6.75], [-16.36, 4.83, 7.2], [-13.09, 2.06, 7.2], [-17.99, 3.45, 8.64], [-14.72, 3.45, 8.64], [-16.36, 2.05, 10.03], [-0.0, 4.84, 10.03], [-13.09, 1.34, 10.49], [-16.36, 5.55, 10.49], [-16.36, 2.1, 13.43], [-19.63, 4.78, 13.43], [-13.09, 1.39, 13.85], [-16.36, 5.5, 13.85], [-14.72, 6.88, 15.3], [-17.99, 6.88, 15.3], [-19.63, 5.5, 16.75], [-16.36, 1.39, 16.75], [-16.36, 4.78, 17.17], [-13.09, 2.1, 17.17], [-19.63, 5.54, 20.15], [-16.36, 1.34, 20.15], [-16.36, 4.83, 20.57], [-13.09, 2.06, 20.57], [-17.99, 3.44, 22.02], [-14.72, 3.44, 22.02], [-16.36, 2.06, 23.46], [-19.63, 4.83, 23.46], [-13.09, 1.34, 23.89], [-16.36, 5.54, 23.89], [-16.32, 2.03, 26.87], [-19.58, 4.81, 26.86], [-13.09, 1.42, 27.37], [-16.36, 5.5, 27.31], [-14.7, 0.06, 28.89], [-18.03, 0.06, 28.82], [-0.13, 5.6, 30.22], [-16.4, 1.24, 30.32], [-16.42, 4.6, 30.41], [-13.04, 2.18, 30.81], [-1.23, 2.4, 43.4], [-3.19, 0.15, 43.66], [-3.19, 4.64, 43.66], [-1.23, 5.84, 41.56], [-3.19, 3.58, 41.55], [-3.19, 1.21, 41.56], [-1.23, 2.39, 39.48], [-3.19, 0.11, 39.5], [-3.19, 4.68, 39.5], [-1.25, 5.85, 37.47], [-3.19, 3.57, 37.4], [-3.19, 1.24, 37.41], [-1.23, 2.45, 35.38], [-3.19, 0.2, 35.25], [-3.19, 4.72, 35.31], [-1.12, 5.9, 33.38], [-3.18, 3.52, 33.26], [-3.23, 1.17, 32.48], [-5.16, 2.4, 43.4], [-7.12, 0.15, 43.66], [-7.12, 4.64, 43.66], [-5.16, 5.84, 41.56], [-7.12, 3.58, 41.55], [-7.12, 1.21, 41.56], [-5.15, 2.39, 39.48], [-7.12, 0.11, 39.5], [-7.11, 4.68, 39.5], [-5.12, 5.85, 37.47], [-7.09, 3.56, 37.46], [-7.09, 1.28, 37.51], [-5.14, 2.44, 35.38], [-7.1, 0.15, 35.5], [-7.1, 4.72, 35.44], [-5.27, 5.9, 33.42], [-7.26, 3.65, 33.4], [-7.22, 1.29, 33.5], [-9.08, 2.4, 43.4], [-11.04, 0.15, 43.66], [-11.04, 4.64, 43.66], [-9.08, 5.84, 41.56], [-11.05, 3.58, 41.55], [-11.04, 1.21, 41.56], [-9.08, 2.39, 39.48], [-11.04, 0.11, 39.5], [-11.04, 4.68, 39.5], [-9.09, 5.85, 37.5], [-11.07, 3.57, 37.46], [-11.07, 1.27, 37.49], [-9.12, 2.44, 35.5], [-11.11, 0.2, 35.43], [-11.08, 4.75, 35.43], [-9.09, 5.96, 33.72], [-11.01, 3.63, 33.39], [-10.94, 1.26, 33.3], [-13.01, 2.4, 43.4], [-14.97, 0.15, 43.66], [-14.97, 4.64, 43.66], [-13.01, 5.84, 41.56], [-14.97, 3.58, 41.55], [-14.97, 1.21, 41.56], [-13.01, 2.39, 39.48], [-14.97, 0.11, 39.5], [-14.96, 4.68, 39.5], [-13.01, 5.86, 37.51], [-14.95, 3.57, 37.46], [-14.95, 1.28, 37.5], [-13.01, 2.47, 35.43], [-14.9, 0.2, 35.43], [-14.93, 4.76, 35.43], [-13.01, 5.89, 33.35], [-15.02, 3.64, 33.39], [-15.06, 1.28, 33.33], [-16.93, 2.4, 43.4], [-18.89, 0.15, 43.66], [-18.9, 4.64, 43.66], [-16.93, 5.84, 41.56], [-18.9, 3.58, 41.55], [-18.9, 1.21, 41.56], [-16.93, 2.39, 39.48], [-18.89, 0.11, 39.5], [-18.89, 4.68, 39.5], [-16.92, 5.86, 37.49], [-18.92, 3.57, 37.46], [-18.92, 1.28, 37.51], [-16.9, 2.44, 35.5], [-18.92, 0.16, 35.49], [-18.91, 4.73, 35.43], [-16.92, 5.98, 33.7], [-18.73, 3.66, 33.39], [-18.79, 1.3, 33.49]], "largest_force_eV_per_A": 0.038}, "run_times": ["structure search with the learned potential PET-MAD and D3 (210 atoms): 247 s on 16 vCPUs (AMD EPYC).", "r²SCAN+rVV10 potentials and edges of a bulk crystal in our DFT code (10 atoms): 11 s on 16 vCPUs (AMD EPYC).", "HSE06 band edges of a bulk crystal in our DFT code (10 atoms): 13 s on 16 vCPUs (AMD EPYC).", "r²SCAN+rVV10 relaxation of a slab in our DFT code, 3 runs (90 to 210 atoms): 72 to 849 s each on 16 vCPUs (Intel Xeon).", "r²SCAN+rVV10 single point of a slab in our DFT code (210 atoms): 728 s on 60 vCPUs (Intel Xeon).", "r²SCAN+rVV10 single point of a slab in our DFT code, 2 runs (90 to 120 atoms): 72 to 320 s each on 16 vCPUs (Intel Xeon)."]}